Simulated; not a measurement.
{"formula": "YAlH6", "space_group": "R-3m", "property": "Bader charges", "method": {"name": "r²SCAN, with Bader's analysis of the density", "program": "our DFT code", "known_error": "In our tests on over 100 crystals, our DFT code's and VASP's mean charges of an element differed by 0.01 e in the median, and by about 0.3 e at most, in perchlorates, where our DFT code's match a calculation with all the electrons."}, "notes": ["A Bader charge is not an oxidation state: in a salt it's usually smaller, and in an alloy it also counts how the atoms share the space.", "Our own script averages the atoms' charges, and gives any maximum of the density on a bond between two like atoms of a non-metal or metalloid to those atoms.", "The remaining notes are on the crystal's structure and ground state.", "The gap in r²SCAN is typically 20 to 30% too narrow, by our tests."], "values": {"mean_charges_e": {"Y": 2.02, "Al": 2.37, "H": -0.73}, "mean_basin_volumes_Å3": {"Y": 13.8, "Al": 4.3, "H": 8.2}}, "structure": {"cell": {"a": 6.248, "c": 5.988}, "sites": [["Y", "3a", 0, 0, 0], ["Al", "3b", 0, 0, 0.5], ["H", "18h", 0.1215, 0.8785, 0.6819]], "relaxed_in": "r²SCAN", "starting_structure": "a guess, made by putting other elements into another crystal's structure, and relaxing or resizing it with learned potentials"}, "ground_state": {"method": "r²SCAN", "program": "our DFT code", "energy_above_hull_meV_per_atom": 36, "magnetic_order": "none"}, "run_times": {"this_property": ["Our DFT code, r²SCAN single point with Bader charges (8 atoms, 540 k-points): 9 s on 4 vCPUs (Intel Xeon)."]}}